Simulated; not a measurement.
{"property": "nucleation of a metal on a surface: a small cluster, flat against heaped", "metal": "Re", "atoms": 2, "substrate": "monolayer h-BN", "series": ["Re clusters on monolayer h-BN, by the number of atoms", "Clusters of 2 atoms on monolayer h-BN, by the metal", "Clusters of 2 Re atoms, by the substrate"], "slab": "It's one free-standing layer. Its cell has 50 atoms.", "method": "Plane-wave PAW DFT, with a dipole correction, a 2×2 k-mesh and 0.03 eV of Gaussian smearing, from which the energies are extrapolated to none. r²SCAN+rVV10 (cutoff 510 eV) chose the structures. PBEsol (510 eV) and rev-vdW-DF2 (510 eV) relaxed those again wherever they give a value, with no wider search. Each of these has its own lattice constant. HSE06+D3(BJ) (510 eV) gives single points on r²SCAN+rVV10's structures. In the DFT code each final energy had a search for lower electronic states with collinear spins, which doesn't try every magnetic order. There is no spin–orbit, zero-point or thermal term, and no vibrations were calculated. The free atom is in each method's lowest state, which needn't be the real atom's.", "search": "The learned potentials PET-MAD-S v1.6.0 and PET-OMat-S v1.0.0 (with D3) and a third one relaxed 350 random, grown and altered starts, and any that split or came within 4.3 Å of its periodic image was dropped. r²SCAN+rVV10 at 450 eV on a 1×1 k-mesh shifted off Γ began to relax 13 of their low structures, and went on with 8, of which 4 had the full settings. A potential also chose some of the relaxations' steps, but every structure here ends on DFT's own forces (at most 0.06 eV/Å, or 0.08 in the other relaxed methods).", "definitions": "A cluster is heaped if an atom sits on top of others, or stands over 1.2 Å above one and clearly further from the slab, so an upright one counts. Any other is called flat, and can be tilted, puckered or even three-dimensional. Either may be a saddle. One under which a bond of the slab has parted counts apart, as reacted. Reactions, alloying and defects weren't searched for. But for their difference, the energies are of the lower of flat and heaped, and a positive binding is a gain.", "known_errors": "This method missed our own marks against measurements. In r²SCAN+rVV10, dimers' binding on metals had a median error of 47% (0.09 eV; always guessing the measured median gives 34%), too strong in 6 of 14, with the right sign in 10 of 11 changes over 0.1 eV. Lone atoms' binding, nearly all on metals, had a median error of 26% (0.53 eV; always guessing the measured median gives 15%), too strong in 21 of 26, with the right sign in 48 of 62 changes over 0.1 eV. Whether the flat cluster of six is the lower gave the observed wetting in 50 of 59 pairs, and wrongly said 'wets' in 9 and 'does not wet' in 0, while guessing that metals alone are wetted gets 50. No nitride, silica or passivated face was among these. A search of twice the effort from another seed, on 25 random pairs of this sort, ended over 0.1 eV lower for 8 of 129 structures and as much higher for 1 (by at most 1.2 eV, or 11% of that one's binding against free atoms). It found 6 forms that the first hadn't, and missed 3. With a denser mesh (and a metal one layer thicker) or a wider sheet, the binding per atom of 12 clusters of four against free atoms moved by at most 0.09 eV (2%). Heaped less flat moved by at most 0.11 eV (10% of its mean size), but for one case whose new search missed the lowest heap, by 2.0 eV.", "energies_eV": {"heaped less flat, for the whole cluster (positive if flat is lower)": {"r²SCAN+rVV10": -0.17, "PBEsol": -0.36, "rev-vdW-DF2": -0.32, "HSE06+D3(BJ)": -0.27}, "binding per atom, against lone adatoms": {"r²SCAN+rVV10": 1.84, "PBEsol": 2.79, "rev-vdW-DF2": 2.26, "HSE06+D3(BJ)": 1.31}, "binding of the last atom, against a lone adatom": {"r²SCAN+rVV10": 3.68, "PBEsol": 5.57, "rev-vdW-DF2": 4.51, "HSE06+D3(BJ)": 2.63}, "energy per atom over the bulk metal": {"r²SCAN+rVV10": 5.9, "PBEsol": 5.9, "rev-vdW-DF2": 5.63}, "binding per atom, against free atoms": {"r²SCAN+rVV10": 2.06, "PBEsol": 2.89, "rev-vdW-DF2": 2.45, "HSE06+D3(BJ)": 1.66}}, "agreement_on_the_sign": {"heaped less flat, for the whole cluster (positive if flat is lower)": "all 4 methods agree", "binding per atom, against lone adatoms": "all 4 methods agree"}, "changes_of_form": ["Of the flat structures that r²SCAN+rVV10 followed, 3 became heaped. So the one that is given may be barely stable, or a saddle."], "structures_in_r²SCAN+rVV10": {"surface_cell_ang": [[12.5, 0.0], [6.25, 10.82]], "flat": {"shape": "a line", "raised_atoms": 0, "distances_between_neighbours_ang": [2.11], "each_atom's_nearest_in_the_slab_ang": ["B 2.30, N 2.31", "B 2.30, N 2.31"], "heights_over_the_clean_slab's_highest_atom_but_H_ang": [2.42, 2.42], "largest_move_of_a_slab_atom_but_H_ang": 0.33, "bader_charge_e": 0.36, "atoms'_Hirshfeld_moments_muB": [1.8, -1.8], "moment_of_the_cell_muB": 0.0, "highest_filled_and_lowest_empty_level_on_the_mesh_from_the_vacuum_eV": [-4.72, -3.37], "binding_within_the_cluster_lifted_off_and_frozen_eV": 3.11, "binding_of_that_frozen_cluster_to_the_slab_eV": 0.84, "distance_to_its_periodic_image_ang": 10.4, "atoms_from_its_middle_ang": ["Re 0.53 0.91 0.00", "Re -0.53 -0.91 0.00"], "nearest_slab_atoms_ang": ["B 0.20 -1.55 -2.09", "B 1.44 0.60 -2.09", "N -1.11 -0.81 -2.23", "N 0.15 1.36 -2.23", "B -1.11 0.64 -2.33", "B -2.36 -1.55 -2.36", "B 0.16 2.81 -2.36", "N 1.43 -0.83 -2.37", "N 2.69 1.36 -2.30", "N 0.17 -3.01 -2.29"]}, "heaped": {"shape": "a line", "raised_atoms": 1, "distances_between_neighbours_ang": [2.13], "each_atom's_nearest_in_the_slab_ang": ["N 3.88", "N 2.28, B 2.29, B 2.29, N 2.47, N 2.47, B 2.61"], "heights_over_the_clean_slab's_highest_atom_but_H_ang": [3.88, 1.95], "largest_move_of_a_slab_atom_but_H_ang": 0.12, "bader_charge_e": 0.25, "atoms'_Hirshfeld_moments_muB": [2.6, -0.7], "moment_of_the_cell_muB": 2.0, "highest_filled_and_lowest_empty_level_on_the_mesh_from_the_vacuum_eV": [-3.8, -2.7], "binding_within_the_cluster_lifted_off_and_frozen_eV": 3.06, "binding_of_that_frozen_cluster_to_the_slab_eV": 1.06, "distance_to_its_periodic_image_ang": 11.9, "atoms_from_its_middle_ang": ["Re 0.39 -0.22 0.97", "Re -0.39 0.22 -0.97"], "nearest_slab_atoms_ang": ["N 0.66 -0.39 -2.90", "B 0.69 1.08 -2.79", "B -0.59 -1.15 -2.79", "N -0.60 1.78 -2.87", "N -1.85 -0.38 -2.87", "B -1.87 1.07 -2.95", "B 1.92 -1.12 -2.88"]}}, "states_in_HSE06+D3(BJ)": {"flat": {"moment_of_the_cell_muB": 0.0, "highest_filled_and_lowest_empty_level_on_the_mesh_from_the_vacuum_eV": [-4.99, -3.02]}, "heaped": {"moment_of_the_cell_muB": 2.0, "highest_filled_and_lowest_empty_level_on_the_mesh_from_the_vacuum_eV": [-4.07, -2.32]}, "clean slab": {"band_edges_from_the_vacuum_on_a_3x3_mesh_through_Gamma_eV": [-6.57, -0.9]}, "D3's_part_of_heaped_less_flat_which_can_jump_with_coordination_eV": 0.13}, "lone_adatom": {"binding_against_the_free_atom_eV": {"r²SCAN+rVV10": 0.22, "PBEsol": 0.1, "rev-vdW-DF2": 0.19, "HSE06+D3(BJ)": 0.35}, "in_r²SCAN+rVV10": {"each_atom's_nearest_in_the_slab_ang": ["B 3.53"], "heights_over_the_clean_slab's_highest_atom_but_H_ang": [3.24], "largest_move_of_a_slab_atom_but_H_ang": 0.03, "bader_charge_e": 0.03, "atoms'_Hirshfeld_moments_muB": [4.9], "moment_of_the_cell_muB": 5.0, "highest_filled_and_lowest_empty_level_on_the_mesh_from_the_vacuum_eV": [-4.74, -2.85]}}, "free_atom's_unpaired_electrons": {"r²SCAN+rVV10": 5.0, "PBEsol": 5.0, "rev-vdW-DF2": 5.0, "HSE06+D3(BJ)": 5.0}, "bulk_metal_cohesive_energy_eV": {"r²SCAN+rVV10": 7.96, "PBEsol": 8.79, "rev-vdW-DF2": 8.08}, "clean_slab_in_r²SCAN+rVV10": {"band_edges_from_the_vacuum_on_a_3x3_mesh_through_Gamma_eV": [-6.04, -0.84]}, "run_times": ["relaxations with a learned potential, and not DFT, 6 runs (51 to 52 atoms): 1 to 14 s each on one shared H100.", "search for a cluster's structures on the learned potential PET-MAD-S v1.6.0, 2 runs (51 to 52 atoms): 184 to 217 s each on 8 vCPUs (AMD EPYC).", "search for a cluster's structures on the learned potential PET-OMat-S v1.0.0, 2 runs (51 to 52 atoms): 146 to 178 s each on 8 vCPUs (AMD EPYC).", "r²SCAN+rVV10 points of a first look at a cluster, in the DFT code, 11 runs (51 to 52 atoms): 53 to 212 s each on 8 vCPUs (AMD EPYC, AMD EPYC 9755, Intel Xeon).", "r²SCAN+rVV10 points of a first look at a cluster (first steps chosen on PET-MAD-S v1.6.0, corrected to them), in the DFT code, 5 runs (51 to 52 atoms): 85 to 179 s each on 8 vCPUs (AMD EPYC, Intel Xeon).", "r²SCAN+rVV10 points of a first look at a cluster (first steps chosen on PET-OMat-S v1.0.0, corrected to them), in the DFT code, 5 runs (51 to 52 atoms): 59 to 272 s each on 8 vCPUs (AMD EPYC, AMD EPYC 9755, Intel Xeon).", "r²SCAN+rVV10 points that relax a cluster (first steps chosen on PET-MAD-S v1.6.0, corrected to them), in the DFT code, 2 runs (52 atoms): 50 to 87 s each on 8 vCPUs (AMD EPYC).", "r²SCAN+rVV10 points that relax a cluster, in the DFT code, 6 runs (52 atoms): 109 to 531 s each on 8 vCPUs (AMD EPYC).", "r²SCAN+rVV10 points that relax a cluster, with the search for lower states (first steps chosen on PET-MAD-S v1.6.0, corrected to them), in the DFT code, 2 runs (52 atoms): 244 to 638 s each on 16 vCPUs (AMD EPYC, Intel Xeon).", "r²SCAN+rVV10 points that relax a cluster, with the search for lower states, in the DFT code, 4 runs (51 to 52 atoms): 109 to 676 s each on 16 vCPUs (AMD EPYC, Intel Xeon).", "PBEsol points that relax a cluster, with the search for lower states (first steps chosen on PET-MAD-S v1.6.0, corrected to them), in the DFT code (52 atoms): 158 s on 16 vCPUs (Intel Xeon).", "rev-vdW-DF2 points that relax a cluster, with the search for lower states (first steps chosen on PET-MAD-S v1.6.0, corrected to them), in the DFT code (52 atoms): 150 s on 16 vCPUs (AMD EPYC).", "HSE06+D3(BJ) single point of a cluster on its slab, with the search for lower states, in the DFT code, 3 runs (51 to 52 atoms): 372 to 885 s each on 32 vCPUs (AMD EPYC, Intel Xeon).", "r²SCAN+rVV10 single points of a cluster lifted off its slab, with the search for lower states, in the DFT code, 2 runs (2 atoms): 68 to 121 s each on 8 vCPUs (AMD EPYC, AMD EPYC 9755).", "PBEsol points that relax a cluster, with the search for lower states, in the DFT code, 2 runs (51 to 52 atoms): 72 to 174 s each on 16 vCPUs (Intel Xeon).", "rev-vdW-DF2 points that relax a cluster, with the search for lower states, in the DFT code, 2 runs (51 to 52 atoms): 61 to 453 s each on 16 vCPUs (AMD EPYC, Intel Xeon).", "r²SCAN+rVV10 scan of a sheet's lattice constant in the DFT code (2 atoms): 7 s on 8 vCPUs (AMD EPYC).", "r²SCAN+rVV10 relaxation of a clean slab (50 atoms): 45 s on 16 vCPUs (AMD EPYC).", "test of whether clusters break a slab's bonds, on the learned potential PET-MAD-S v1.6.0 (54 atoms): 176 s on 4 vCPUs (AMD EPYC).", "test of whether clusters break a slab's bonds, on the learned potential PET-OMat-S v1.0.0 (54 atoms): 138 s on 4 vCPUs (AMD EPYC).", "drawing of a cluster's random starts, 14 runs (51 to 56 atoms): 2 to 4 s each on 4 vCPUs (AMD EPYC, Intel Xeon).", "r²SCAN+rVV10 points that relax a cluster (first steps chosen on PET-OMat-S v1.0.0, corrected to them), in the DFT code (51 atoms): 57 s on 8 vCPUs (AMD EPYC).", "r²SCAN+rVV10 points that relax a cluster, with the search for lower states (first steps chosen on PET-OMat-S v1.0.0, corrected to them), in the DFT code (51 atoms): 324 s on 16 vCPUs (AMD EPYC).", "PBEsol scan of a sheet's lattice constant in the DFT code (2 atoms): 7 s on 8 vCPUs (AMD EPYC).", "PBEsol relaxation of a clean slab, 2 runs (50 atoms): 6 to 28 s each on 16 vCPUs (AMD EPYC).", "rev-vdW-DF2 scan of a sheet's lattice constant in the DFT code (2 atoms): 8 s on 8 vCPUs (AMD EPYC).", "rev-vdW-DF2 relaxation of a clean slab, 2 runs (50 atoms): 8 to 46 s each on 16 vCPUs (AMD EPYC).", "r²SCAN+rVV10 single point of a clean slab, with the search for lower states, in the DFT code (50 atoms): 43 s on 16 vCPUs (AMD EPYC).", "r²SCAN+rVV10 states of a free atom in the DFT code (1 atoms): 32 s on 8 vCPUs (AMD EPYC).", "r²SCAN+rVV10 relaxation of a bulk metal in the DFT code (2 atoms): 18 s on 8 vCPUs (AMD EPYC).", "r²SCAN+rVV10 single point of a clean slab, for its band edges, in the DFT code (50 atoms): 10 s on one H200.", "PBEsol single point of a clean slab, with the search for lower states, in the DFT code (50 atoms): 32 s on 16 vCPUs (AMD EPYC).", "PBEsol states of a free atom in the DFT code (1 atoms): 14 s on 8 vCPUs (AMD EPYC).", "PBEsol relaxation of a bulk metal in the DFT code (2 atoms): 11 s on 8 vCPUs (AMD EPYC).", "rev-vdW-DF2 single point of a clean slab, with the search for lower states, in the DFT code (50 atoms): 36 s on 16 vCPUs (AMD EPYC).", "rev-vdW-DF2 states of a free atom in the DFT code (1 atoms): 25 s on 8 vCPUs (AMD EPYC).", "rev-vdW-DF2 relaxation of a bulk metal in the DFT code (2 atoms): 15 s on 8 vCPUs (AMD EPYC).", "HSE06+D3(BJ) single point of a clean slab, with the search for lower states, in the DFT code (50 atoms): 21 s on one H100.", "HSE06+D3(BJ) states of a free atom in the DFT code (1 atoms): 29 s on 8 vCPUs (AMD EPYC).", "HSE06+D3(BJ) single point of a clean slab, for its band edges, in the DFT code (50 atoms): 11 s on one H200."]}